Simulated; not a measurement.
{"material": "TaB", "structure_type": "space group Cmcm", "space_group": "Cmcm (63)", "method": "Plane-wave PAW DFT, on a perfect, fully ordered crystal. r²SCAN, PBEsol and RPBE each relaxed it at 0 K within its space group, and searched its primitive cell for a lower electronic or magnetic state. Each keeps its own lattice. The main method is r²SCAN, whose lattice and moments any further method takes, with no such search. Spin–orbit coupling is left out unless it's named. The values are thermal means at 295 K over the interpolated bands' Fermi surface, of both spins. ρλ is the resistivity times the mean free path if every state has the same path, and at equal specularity and reflection a lower one usually means that walls and grain boundaries cost less. Its mean is that of the mean conductivity. The ballistic conductance is per area of the named plane. Sheets are counted in the double-zone scheme where the space group sticks bands together. These values have no lab check of their own.", "conventional_cell_by_method": {"r²SCAN": {"a_A": 3.2774, "b_A": 8.6827, "c_A": 3.1545}, "PBEsol": {"a_A": 3.2642, "b_A": 8.6468, "c_A": 3.1444}, "RPBE": {"a_A": 3.3084, "b_A": 8.7592, "c_A": 3.1794}}, "primitive_cell_in_r²SCAN": {"vectors_A": [[1.6387, -4.3414, 0.0], [1.6387, 4.3414, 0.0], [0.0, 0.0, 3.1545]], "fractional_sites": [["Ta", 0.8546, 0.1454, 0.25], ["Ta", 0.1454, 0.8546, 0.75], ["B", 0.56, 0.44, 0.25], ["B", 0.44, 0.56, 0.75]]}, "by_method": {"r²SCAN": {"rho_lambda_1e-16_ohm_m2": {"along a": 19.1, "along b": 13.0, "along c": 12.9, "mean": 14.5}, "ballistic_conductance_1e15_S_m2": {"(001)": 0.56, "(100)": 0.446, "(010)": 0.553, "(110)": 0.463, "(101)": 0.489, "(011)": 0.562, "(111)": 0.496, "mean over all planes": 0.517}, "area_of_both_spins_per_A2": 21.1, "mean_speed_1e5_m_s": 7.85, "states_per_eV_and_atom": 0.198}, "PBEsol": {"rho_lambda_1e-16_ohm_m2": {"along a": 18.5, "along b": 12.7, "along c": 12.6, "mean": 14.2}, "ballistic_conductance_1e15_S_m2": {"(001)": 0.574, "(100)": 0.459, "(010)": 0.568, "(110)": 0.476, "(101)": 0.501, "(011)": 0.575, "(111)": 0.508, "mean over all planes": 0.53}, "area_of_both_spins_per_A2": 21.6, "mean_speed_1e5_m_s": 7.57, "states_per_eV_and_atom": 0.208}, "RPBE": {"rho_lambda_1e-16_ohm_m2": {"along a": 19.3, "along b": 13.0, "along c": 13.0, "mean": 14.6}, "ballistic_conductance_1e15_S_m2": {"(001)": 0.557, "(100)": 0.443, "(010)": 0.551, "(110)": 0.46, "(101)": 0.485, "(011)": 0.558, "(111)": 0.493, "mean over all planes": 0.513}, "area_of_both_spins_per_A2": 20.9, "mean_speed_1e5_m_s": 7.32, "states_per_eV_and_atom": 0.217}, "r²SCAN with spin–orbit coupling": {"rho_lambda_1e-16_ohm_m2": {"along a": 22.1, "along b": 15.2, "along c": 14.9, "mean": 16.8}, "ballistic_conductance_1e15_S_m2": {"(001)": 0.485, "(100)": 0.383, "(010)": 0.478, "(110)": 0.399, "(101)": 0.426, "(011)": 0.486, "(111)": 0.432, "mean over all planes": 0.446}, "area_of_both_spins_per_A2": 18.2, "mean_speed_1e5_m_s": 7.15, "states_per_eV_and_atom": 0.191}, "LAK": {"rho_lambda_1e-16_ohm_m2": {"along a": 19.4, "along b": 13.2, "along c": 13.1, "mean": 14.7}, "ballistic_conductance_1e15_S_m2": {"(001)": 0.554, "(100)": 0.44, "(010)": 0.545, "(110)": 0.456, "(101)": 0.482, "(011)": 0.555, "(111)": 0.49, "mean over all planes": 0.51}, "area_of_both_spins_per_A2": 20.8, "mean_speed_1e5_m_s": 7.96, "states_per_eV_and_atom": 0.194}, "TASK": {"rho_lambda_1e-16_ohm_m2": {"along a": 19.5, "along b": 13.1, "along c": 13.0, "mean": 14.7}, "ballistic_conductance_1e15_S_m2": {"(001)": 0.554, "(100)": 0.439, "(010)": 0.548, "(110)": 0.456, "(101)": 0.483, "(011)": 0.556, "(111)": 0.49, "mean over all planes": 0.511}, "area_of_both_spins_per_A2": 20.8, "mean_speed_1e5_m_s": 8.28, "states_per_eV_and_atom": 0.186}, "HSE06": {"rho_lambda_1e-16_ohm_m2": {"along a": 19.4, "along b": 13.2, "along c": 13.0, "mean": 14.7}, "ballistic_conductance_1e15_S_m2": {"(001)": 0.555, "(100)": 0.439, "(010)": 0.546, "(110)": 0.456, "(101)": 0.484, "(011)": 0.556, "(111)": 0.491, "mean over all planes": 0.51}, "area_of_both_spins_per_A2": 20.8, "mean_speed_1e5_m_s": 8.72, "states_per_eV_and_atom": 0.177}}, "mean_rho_lambda": {"range_across_methods_as_percent_of_their_mean": 18.0, "over_copper's_in_the_same_functional": {"r²SCAN": 2.21, "PBEsol": 2.17, "RPBE": 2.11, "r²SCAN with spin–orbit coupling": 2.55, "LAK": 2.23, "TASK": 2.23, "HSE06": 2.23}}, "sheets_in_r²SCAN_at_0_K_with_at_least_1_percent_of_the_area": [{"copies": 1, "form": "open", "percent_of_the_area": 68.0, "mean_speed_1e5_m_s": 7.75}, {"copies": 1, "form": "open", "percent_of_the_area": 32.0, "mean_speed_1e5_m_s": 7.91}], "percent_of_the_projected_states_within_0.1_eV_of_the_Fermi_level_in_r²SCAN": {"Ta s": 1, "Ta p": 1, "Ta d": 86, "B s": 1, "B p": 11}, "run_times": ["r²SCAN relaxation of the crystal, with a search for lower electronic states, in the DFT code (4 atoms): 129 s on 32 vCPUs (AMD EPYC 9755).", "PBEsol relaxation of the crystal, with a search for lower electronic states, in the DFT code (4 atoms): 47 s on 32 vCPUs (AMD EPYC).", "RPBE relaxation of the crystal, with a search for lower electronic states, in the DFT code (4 atoms): 280 s on 32 vCPUs (Intel Xeon).", "r²SCAN Fermi surface, in the DFT code (4 atoms): 20 s on 16 vCPUs (AMD EPYC).", "PBEsol Fermi surface, in the DFT code (4 atoms): 10 s on 16 vCPUs (AMD EPYC).", "RPBE Fermi surface, in the DFT code (4 atoms): 13 s on 16 vCPUs (Intel Xeon 6975P-C).", "r²SCAN with spin–orbit coupling Fermi surface, in the DFT code (4 atoms): 73 s on 16 vCPUs (Intel Xeon).", "LAK Fermi surface, in the DFT code (4 atoms): 21 s on 16 vCPUs (Intel Xeon 6975P-C).", "TASK Fermi surface, in the DFT code (4 atoms): 17 s on 16 vCPUs (AMD EPYC).", "HSE06 Fermi surface, in the DFT code (4 atoms): 25 s on 16 vCPUs (AMD EPYC)."]}